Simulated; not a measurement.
{"formula": "ScZr3F15", "space_group": "R-3c", "property": "lattice thermal conductivity", "of": {"temperature_K": 300}, "method": {"name": "the phonons' Boltzmann equation with three-phonon, four-phonon and isotope scattering, and wave-like tunnelling between branches, on forces from r²SCAN", "program": "The DFT code, phono3py 4.13 and FourPhonon 1.3, with our own scripts for the force constants", "known_error": "In our test of r²SCAN near 300 K on 44 crystals that are bonded in three dimensions, it lay typically 13% above single crystals' measured values and 50% above polycrystals', and one in ten was off by a factor of 2."}, "notes": ["The crystal is taken as perfectly ordered, and any mixing of its elements on one kind of site, as in a solid solution, would usually lower the conductivity, and greatly if their masses differ widely.", "The conductivity is a mean over directions, for the perfect lattice as it is at 0 K, whether or not that survives to this temperature.", "The force constants were fitted to the forces in 38 randomly displaced supercells, with Born charges found by perturbation theory with r²SCAN.", "The strongest bonds set the cubic forces' share, which says little of a loosely held atom.", "The carriers' medians are weighted by the heat that each mode carries, and that of the free path needn't be the product of the other two. These medians follow whichever modes still carry the heat, so more scattering can raise them.", "Branches are counted from the lowest at each wavevector.", "The phonons' mesh has 135 wavevectors, and a listed mode's share of the heat is that of all its equivalent wavevectors together. The modes nearest Γ also stand for the longer waves that the mesh misses, so their shares, and those of the lowest frequencies, depend on the mesh. The four-phonon rates are sampled at random, so the lifetime and share of a mode that is scattered mostly that way can be far off.", "Tunnelling between branches is in the conductivity, and is left out of the shares of the heat and of the medians.", "An element's sites are numbered in the order in which the structure lists them.", "Wavevectors q are in the reciprocal axes of the conventional cell. After ≡ comes the shortest equivalent one.", "The remaining notes are on the crystal's structure and ground state.", "The gap of a halide in r²SCAN is typically 25 to 35% too narrow, by our tests."], "structure": {"cell": {"a": 12.08, "c": 11.095}, "sites": [["Sc", "6a", 0, 0, 0.25], ["Zr", "18e", 0.4308, 0, 0.25], ["F", "18e", 0.7088, 0, 0.25], ["F", "36f", 0.0547, 0.4783, 0.6235], ["F", "36f", 0.077, 0.1584, 0.1448]], "relaxed_in": "r²SCAN", "starting_structure": "a guess, made by putting other elements into another crystal's structure, and relaxing or resizing it with learned potentials"}, "values": {"conductivity_W_per_m_K": 3.2, "conductivity_by_axis_W_per_m_K": {"a": 2.8, "b": 2.8, "c": 4.1}, "isotopically_pure_conductivity_W_per_m_K": 3.2, "conductivity_in_100_nm_grains_W_per_m_K": 2.9, "conductivity_by_axis_within_one_100_nm_grain_W_per_m_K": {"a": 2.5, "b": 2.5, "c": 3.5}, "frequency_below_which_heat_is_carried_in_100_nm_grains_cm-1": {"50%": 86, "90%": 242}, "percent_of_heat_by_the_lowest_three_branches_in_100_nm_grains": 41, "lattice_thermal_diffusivity_mm2_per_s": 1.2, "isochoric_heat_capacity_MJ_per_m3_K": 2.79, "heat_carriers": {"median_free_path_nm": 7.8, "median_speed_km_per_s": 2.7, "median_lifetime_ps": 2.6, "percent_of_heat_capacity_that_carries_half_the_heat": 1.3}, "frequency_below_which_heat_is_carried_cm-1": {"50%": 74, "90%": 214}, "percent_of_heat_by_frequency_cm-1": {"0 to 50": 33, "50 to 100": 34, "100 to 150": 15, "150 to 200": 6, "200 to 250": 3, "250 to 300": 3, "over 300": 5}, "percent_of_heat_by_branch": {"1": 22, "2": 16, "3": 9, "4": 9, "5": 2, "6": 5, "7 to 114": 37}, "modes_that_carry_the_most_heat": [{"branch": 1, "at": "q = (0, 1/3, 1/5)", "equivalent_wavevectors": 6, "frequency_cm-1": 47, "speed_km_per_s": 5.0, "lifetime_ps": 7.2, "percent_of_heat": 5.3}, {"branch": 1, "at": "q = (1/3, 0, 0)", "equivalent_wavevectors": 6, "frequency_cm-1": 36, "speed_km_per_s": 3.9, "lifetime_ps": 9.1, "percent_of_heat": 5.1}, {"branch": 2, "at": "q = (1/3, 0, 0)", "equivalent_wavevectors": 6, "frequency_cm-1": 42, "speed_km_per_s": 4.9, "lifetime_ps": 5.7, "percent_of_heat": 5.0}, {"branch": 3, "at": "q = (0, 0, 1/5)", "equivalent_wavevectors": 2, "frequency_cm-1": 40, "speed_km_per_s": 6.4, "lifetime_ps": 17, "percent_of_heat": 4.3}, {"branch": 4, "at": "q = (1/3, 0, 0)", "equivalent_wavevectors": 6, "frequency_cm-1": 61, "speed_km_per_s": 4.8, "lifetime_ps": 4.6, "percent_of_heat": 3.9}, {"branch": 4, "at": "q = (0, 1/3, 1/5)", "equivalent_wavevectors": 6, "frequency_cm-1": 67, "speed_km_per_s": 5.1, "lifetime_ps": 4.2, "percent_of_heat": 3.1}, {"branch": 2, "at": "q = (0, 0, 1/5)", "equivalent_wavevectors": 2, "frequency_cm-1": 27, "speed_km_per_s": 4.5, "lifetime_ps": 21, "percent_of_heat": 2.6}, {"branch": 1, "at": "q = (0, 0, 1/5)", "equivalent_wavevectors": 2, "frequency_cm-1": 27, "speed_km_per_s": 4.5, "lifetime_ps": 21, "percent_of_heat": 2.6}], "heat_capacity_weighted_anharmonic_linewidth_percent_of_frequency": 3.1, "cubic_forces_at_classical_thermal_displacements_percent_of_harmonic": 16, "four_phonon_percent_of_heat_carrying_phonons_scattering": 15, "tunnelling_percent_of_conductivity": 29}, "ground_state": {"method": "r²SCAN", "program": "dft", "energy_above_hull_meV_per_atom": 0, "magnetic_order": "none"}, "notes_on_the_results": {"notes": ["The conductivity would be 15% higher without four-phonon scattering, and unchanged in the relaxation-time approximation.", "Our own correction for the longest sound waves, which phono3py's mesh samples poorly, gives 9% of the conductivity.", "The grains' walls are taken to scatter every phonon. The conductivity in grains includes 0.93 W/(m K) of tunnelling, which was calculated again with the walls' scattering added to the modes' widths. The values by axis within one grain include tunnelling.", "Tunnelling isn't calculated again for the mean values without four-phonon scattering and with one isotope of each element, but is held at 0.94 W/(m K).", "By the fitted force constants, the lowest optical mode at Γ is 68 cm⁻¹, with 51% of its kinetic energy on F (28% on F3 and 20% on F2), 31% on Zr and 17% on Sc; and the lowest mode of the waves that double the cell, at q = (0, 1/2, 1) ≡ (1/2, 1/2, 0), is 23 cm⁻¹, with 72% of its kinetic energy on F (30% on F3 and 28% on F2) and 22% on Zr. Under 40 cm⁻¹ the fit can be off by tens of cm⁻¹, and can hide a weak instability. A mode can be low because its atoms are heavy, so these shares needn't show which atom is held most loosely.", "A separate calculation of its harmonic spectrum, by frozen waves, found no imaginary mode at its own wavevectors."]}, "run_times": {"this_property": ["Drawing of randomly displaced supercells: 3 s on 4 vCPUs (AMD EPYC).", "r²SCAN single point, 42 runs: from 10 s (114 atoms, 4 k-points) to 37 s (190 atoms, 4 k-points) on 16 vCPUs (AMD EPYC), summing to 15 min.", "r²SCAN DFPT permittivity and Born charges with their ground state (38 atoms, 3×3×3 k-mesh, further k-points of its own for the field's response): 16 s on 16 vCPUs (AMD EPYC).", "phono3py and FourPhonon, phonon Boltzmann transport with three-phonon scattering and randomly sampled four-phonon processes, after a fit of force constants to given forces (38 atoms, 135 three-phonon q-points): 6.9 min on 16 vCPUs (AMD EPYC).", "Together these used 5.8 vCPU-hours."]}}